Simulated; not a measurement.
{"series": "Adsorption of the methylchlorosilanes on amorphous InGaZnO₄ with 6.9 OH per nm²", "what_changes": "the number of Cl", "about": "These values are gathered from the members' own records, and the series may have further members that aren't given here. A pair of members is compared in the methods that have both. The methods disagree on it if two put it in opposite orders, each by more than any stated margin, and it's otherwise too close to tell if one is within that margin. Signs are counted likewise. A percentage is null where the mean size is within the margin. Agreement between methods doesn't show that they're right.", "quantities": [{"quantity": "adsorption energy, in eV", "methods_and_checks": ["Plane-wave PAW DFT, with one adsorbate in a periodic slab's cell. A learned potential proposed the poses, r²SCAN+rVV10 relaxed the best, and the other functionals took its lowest structure, which they relaxed again on metals and left as it was elsewhere, so another form may be lower in them. Each value is for the lowest structure found in which the adsorbate stays whole, counted from the clean slab and the free adsorbate, and is negative for binding. A member that reacted in every start, or in effect in its lowest structure, is missing. Reactions weren't searched for and no barrier was calculated, so a member with no remark on a lower product may be only metastable too. Members can also differ in their cell, as each one's coverage shows, and unlike surfaces in their slab's thickness and in how fully they're ended."], "members": [{"member": "SiMe4", "note": "0.9 per nm²; no bond to the surface; counted from a metastable form of the clean slab; its class is unchecked against measurements", "r²SCAN+rVV10": -0.6, "rev-vdW-DF2": -0.5, "RPBE-D3": -0.64, "HSE06-D3": -0.69, "ωB97M-V": -0.6}, {"member": "SiMe3Cl", "note": "0.9 per nm²; Si bonded to the surface's O at 1.86 Å, hydrogen-bonded, with 1 Si–Cl bond much stretched, reaching below the outermost atoms; counted from a metastable form of the clean slab; the search also met a lower product of a reaction, at -1.83 eV in r²SCAN+rVV10; its class is unchecked against measurements; its own record has a doubt", "r²SCAN+rVV10": -0.83, "rev-vdW-DF2": -0.59, "RPBE-D3": -0.52, "HSE06-D3": -0.84, "ωB97M-V": -0.83}, {"member": "SiCl4", "note": "0.9 per nm²; Si bonded to the surface's O at 1.77 Å, hydrogen-bonded, reaching below the outermost atoms; counted from a metastable form of the clean slab; the search also met a lower product of a reaction, at -2.56 eV in r²SCAN+rVV10; its class is unchecked against measurements", "r²SCAN+rVV10": -1.26, "rev-vdW-DF2": -0.86, "RPBE-D3": -0.68, "HSE06-D3": -1.27, "ωB97M-V": -1.36}], "agreement": {"margin": 0.05, "all methods": {"on_each_member's_sign": {"agree": 3, "disagree": 0}, "on_each_pair's_order": {"agree": 1, "disagree": 1, "too_close_to_tell": 1}}, "rev-vdW-DF2 against r²SCAN+rVV10": {"on_each_member's_sign": {"agree": 3, "disagree": 0}, "on_each_pair's_order": {"agree": 3, "disagree": 0}, "mean_difference": 0.247, "mean_absolute_difference_as_percent_of_the_mean_size": 27.5, "mean_absolute_difference_in_changes_between_members_as_percent_of_their_mean_size": 45.5}, "RPBE-D3 against r²SCAN+rVV10": {"on_each_member's_sign": {"agree": 3, "disagree": 0}, "on_each_pair's_order": {"agree": 1, "disagree": 1, "too_close_to_tell": 1}, "mean_difference": 0.283, "mean_absolute_difference_as_percent_of_the_mean_size": 34.6, "mean_absolute_difference_in_changes_between_members_as_percent_of_their_mean_size": 93.9}, "HSE06-D3 against r²SCAN+rVV10": {"on_each_member's_sign": {"agree": 3, "disagree": 0}, "on_each_pair's_order": {"agree": 3, "disagree": 0}, "mean_difference": -0.0367, "mean_absolute_difference_as_percent_of_the_mean_size": 4.1, "mean_absolute_difference_in_changes_between_members_as_percent_of_their_mean_size": 12.1}, "ωB97M-V against r²SCAN+rVV10": {"on_each_member's_sign": {"agree": 3, "disagree": 0}, "on_each_pair's_order": {"agree": 3, "disagree": 0}, "mean_difference": -0.0333, "mean_absolute_difference_as_percent_of_the_mean_size": 3.7, "mean_absolute_difference_in_changes_between_members_as_percent_of_their_mean_size": 15.2}}}]}